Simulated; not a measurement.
{"formula": "NaRaBS3", "space_group": "C2/m", "property": "effective masses", "method": {"name": "r²SCAN without spin–orbit coupling or phonons, as the bare bands' conductivity masses, averaged over each edge's carriers at 300 K", "program": "The DFT code and BoltzTraP2 26.3.1", "known_error": "In our tests against HSE06 with spin–orbit coupling, r²SCAN's mean masses were 8% off for the electrons of 12 semiconductors and 13% off for the holes of nine, which were mostly too light."}, "notes": ["A carrier's mass is the harmonic mean over directions.", "The distance to the next band is the least at one k-point, among the states within 0.1 eV of the edge.", "Coordinates of k are in the reciprocal axes of the conventional cell.", "The remaining notes are on the crystal's structure and ground state.", "Nearly all the compounds of Ra from which the hull is built are copies of like elements' compounds, so a missing competing phase is likelier than usual.", "The gap in r²SCAN is typically 20 to 30% too narrow, by our tests."], "structure": {"cell": {"a": 11.763, "b": 6.817, "c": 7.344, "beta": 102.32}, "sites": [["Na", "2a", 0, 0, 0], ["Na", "2c", 0, 0, 0.5], ["Ra", "4i", 0.3367, 0, 0.2669], ["B", "4i", 0.3311, 0, 0.7476], ["S", "4i", 0.1929, 0, 0.8228], ["S", "8j", 0.1005, 0.2702, 0.2944]], "relaxed_in": "r²SCAN", "starting_structure": "a guess, made by putting other elements into another crystal's structure, with its cell estimated from like compounds, by learned potentials and a fit to DFT's volumes"}, "values": {"electron_mass_mₑ": 1.4, "electron_masses_by_direction_mₑ": {"along c": 0.98, "along b": 1.1, "normal to the bc plane": 4.1}, "electron_density_of_states_mass_mₑ": 1.7, "effective_density_of_conduction_states_at_300_K_per_cm3": 5.7e+19, "conduction_bottom_at": "zone-boundary point k = (1, 0, −0.5)", "distance_to_the_next_conduction_band_eV": 0.28, "hole_mass_mₑ": 1.3, "hole_masses_by_direction_mₑ": {"along b": 0.67, "at 9° from a": 1.2, "at 9° from the normal to the ab plane": 15}, "hole_density_of_states_mass_mₑ": 2.0, "effective_density_of_valence_states_at_300_K_per_cm3": 7.2e+19, "valence_top_at": "Γ", "distance_to_the_next_valence_band_eV": 0.07}, "ground_state": {"method": "r²SCAN", "program": "dft", "energy_above_hull_meV_per_atom": 0, "magnetic_order": "none"}, "run_times": {"this_property": ["r²SCAN single point with band energies (12 atoms, 36 k-points, bands at 55 k-points): 29 s on 4 vCPUs (Intel Xeon).", "r²SCAN single point with band energies, 4 runs (12 atoms, 36 k-points): from 20 s (bands at 284 k-points) to 29 s (bands at 320 k-points) on 16 vCPUs (Intel Xeon), summing to 1.7 min.", "BoltzTraP2, band interpolation and Boltzmann transport (12 atoms, 5 bands, 553 irreducible k-points): 5 s on 4 vCPUs (Intel Xeon).", "Together these used 30 vCPU-minutes."]}}